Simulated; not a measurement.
{"subject": "Diffusion of B along the Σ3 (111)[1-10] symmetric tilt boundary of Rh (fcc)", "series": ["Solutes and the host's own atoms diffusing along the Σ3 (111)[1-10] symmetric tilt boundary of Rh (fcc), in which the moving element changes", "Diffusion of B along grain boundaries of Rh (fcc), in which the boundary changes", "Diffusion of B along the Σ3 (111)[1-10] symmetric tilt boundary of metals, in which the host changes"], "method": "Plane-wave PAW r²SCAN, at a cutoff of 450 eV, with no spin–orbit coupling, zero-point energy, tunnelling or entropy. The periodic cell has 144 sites and one defect, 9.3 Å from its images. Its size is fixed, as are the atoms at its second boundary, 13.2 Å away. The perfect crystal's cell has 108 sites, and meshes that are about as dense. A learned potential proposed the defect's forms and the hops between them, some of several atoms at once, within about 4.5 Å of the boundary. An optimiser of ours then relaxed on r²SCAN's forces the forms that might be lowest, and the forms and saddles of the lowest routes, aiming at 0.03 eV/Å, on 6 k-points and with a Gaussian smearing of 0.25 eV. Those runs had no spin. Hops in which atoms pass from site to site in a ring round the cell were left out. Each relaxed hop was traced from end to end, in steps that move no atom by more than about 1 Å, so a short one may have no points but its ends and its top. No frequencies were calculated. Each energy is a single point on 30 k-points, with a search for lower electronic states, extrapolated from a smearing of 0.15 eV. There the program solves a few k-points and interpolates to the rest, and the search's trials take a coarser mesh. The other methods are such single points on r²SCAN's deciding structures, on 30 k-points, scaled to their own volume of Rh: PBEsol (360 eV, lengths × 0.9943) and RPBE (360 eV, lengths × 1.0142). Lengths, charges and moments are r²SCAN's. A route is a chain of hops that carries B on without end, at least partly along the named direction, and its migration barrier is its highest point over that defect's lowest form. Each activation energy counts from the lowest state in its own cell, so where the boundary binds the mover it can have a higher one than the crystal and still carry more. An activation energy adds the cost of forming that defect from the lowest state of B in the same cell, with the host's atoms taken from or given to the perfect crystal. B was made to travel only as an interstitial.", "known_errors": "In random cases without a gap, a second search, twice as hard and on another potential, changed the easiest direction's value by 0.03 eV on average (2% of the mean value), and by over 0.1 eV in 4 of 32, and the other direction's by 0.02 eV on average (1% of the mean value), and by over 0.1 eV in 3 of 32. In tests, mostly of metals' grain boundaries, a new search in a cell of about twice the area changed the easiest direction's value by 0.15 eV on average (8% of the mean value), and by over 0.1 eV in 7 of 12, and the other direction's by 0.13 eV on average (6% of the mean value), and by over 0.1 eV in 3 of 11. One ordered boundary or interface at 0 K isn't a real one, which is more disordered and has many routes.", "lab_check": "This sort missed its lab check, of activation energies in metals. Differences between guests in one metal were off by 0.41 eV, or 148% of their measured size. Differences between metals' self-diffusion were off by 0.50 eV, or 54% of their measured size. Most guests' measurements are of the triple product, which includes segregation, and were compared with the route's top over the guest in the perfect crystal. The median of three of our higher-energy boundaries stood for a polycrystal. Each was taken in its easiest direction, though a real polycrystal needs the harder ones too.", "clean_boundary": {"method": "r²SCAN", "crystal": "fcc", "sigma": 3, "disorientation_deg": 60.0, "energy_J_m2": 0.133, "excess_volume_A": 0.0, "work_of_separation_J_m2": 4.39, "roomiest_hole_radius_A": 1.9, "roomiest_hole_radius_in_the_bulk_A": 1.9, "repeat_in_coincidence_cells": 1, "found_by": "A search of 3,485 trials on interatomic potentials, ranked by the learned PET-MAD, varied the grains' slide, the boundary's number of atoms and its repeat, at the crystal's composition. r²SCAN relaxed the lowest candidates, and this is the lowest of those that ended soundly, or the simplest that ties with it."}, "in_the_perfect_crystal": [{"defect": "B on a site", "searched": {"PET-MAD": {"starts": 5, "forms": 1}, "r²SCAN": {"forms": 1}}, "forms": [{"form": "A", "B": {"neighbours_A": {"Rh": [2.03, 2.03, 2.03, 2.03]}, "next_atom_beyond_those_A": 2.49, "Voronoi_volume_A3": 12.1, "from_the_nearest_Rh_site_A": 1.3, "Bader_charge_e": 0.33}, "over_the_lowest_form_eV": {"r²SCAN": 0.0}}], "lowest_form_over_the_lowest_state_of_B_here_eV": {"r²SCAN": 1.23, "PBEsol": 1.35, "RPBE": 1.25}}, {"defect": "B as an interstitial", "searched": {"PET-MAD": {"starts": 23, "forms": 2, "paths": 8}, "r²SCAN": {"forms": 2, "paths": 1, "further_tops_looked_at": 4}}, "forms": [{"form": "A", "B": {"neighbours_A": {"Rh": [2.03, 2.03, 2.03, 2.03, 2.03, 2.03]}, "next_atom_beyond_those_A": 3.32, "Voronoi_volume_A3": 8.3, "Bader_charge_e": 0.31}, "over_the_lowest_form_eV": {"r²SCAN": 0.0}}], "lowest_form_over_the_lowest_state_of_B_here_eV": {"r²SCAN": 0.0, "PBEsol": 0.0, "RPBE": 0.0}, "main_hops": [{"hop": 1, "between_forms": ["A", "A"], "atoms_that_move_A": [["B", 2.69]], "B_at_the_top": {"neighbours_A": {"Rh": [1.88, 1.88, 1.88, 1.98]}, "next_atom_beyond_those_A": 2.97, "Voronoi_volume_A3": 10.0, "Bader_charge_e": 0.87}, "top_over_its_two_ends_eV": {"r²SCAN": [2.17, 2.17]}, "top_over_the_lowest_form_eV": {"r²SCAN": 2.17}}], "lowest_route_in_any_direction": {"hops_in_a_repeat": 1, "repeat_A": 2.69, "highest_hop": 1, "migration_barrier_eV": {"r²SCAN": 2.17, "PBEsol": 2.31, "RPBE": 2.04}}}], "at_the_boundary": [{"defect": "B on a site", "searched": {"PET-MAD": {"starts": 15, "forms": 3}, "r²SCAN": {"forms": 3}}, "forms": [{"form": "A", "B": {"height_A": 2.96, "neighbours_A": {"Rh": [2.03, 2.03, 2.03, 2.03]}, "next_atom_beyond_those_A": 2.48, "Voronoi_volume_A3": 12.0, "from_the_nearest_Rh_site_A": 1.31, "Bader_charge_e": 0.34}, "over_the_lowest_form_eV": {"r²SCAN": 0.0}}, {"form": "B", "B": {"height_A": 3.65, "neighbours_A": {"Rh": [2.03, 2.03, 2.03, 2.03]}, "next_atom_beyond_those_A": 2.51, "Voronoi_volume_A3": 12.1, "from_the_nearest_Rh_site_A": 1.28, "Bader_charge_e": 0.34}, "over_the_lowest_form_eV": {"r²SCAN": 0.08}}, {"form": "C", "B": {"height_A": 0.72, "neighbours_A": {"Rh": [2.03, 2.03, 2.06, 2.06]}, "next_atom_beyond_those_A": 2.6, "Voronoi_volume_A3": 12.2, "from_the_nearest_Rh_site_A": 1.2, "Bader_charge_e": 0.31}, "over_the_lowest_form_eV": {"r²SCAN": 0.08}}], "lowest_form_over_the_lowest_state_of_B_here_eV": {"r²SCAN": 1.12, "PBEsol": 1.26, "RPBE": 1.17}}, {"defect": "B as an interstitial", "searched": {"PET-MAD": {"starts": 28, "forms": 2, "paths": 11}, "r²SCAN": {"forms": 2, "paths": 1}}, "forms": [{"form": "A", "B": {"height_A": 3.28, "neighbours_A": {"Rh": [2.03, 2.03, 2.03, 2.03, 2.03, 2.03]}, "next_atom_beyond_those_A": 3.32, "Voronoi_volume_A3": 8.3, "Bader_charge_e": 0.31}, "over_the_lowest_form_eV": {"r²SCAN": 0.0}}, {"form": "B", "B": {"height_A": 1.16, "neighbours_A": {"Rh": [2.01, 2.01, 2.01, 2.04, 2.04, 2.04]}, "next_atom_beyond_those_A": 3.27, "Voronoi_volume_A3": 8.3, "Bader_charge_e": 0.3}, "over_the_lowest_form_eV": {"r²SCAN": 0.18}}], "lowest_form_over_the_lowest_state_of_B_here_eV": {"r²SCAN": 0.0, "PBEsol": 0.0, "RPBE": 0.0}, "main_hops": [{"hop": 1, "between_forms": ["B", "B"], "atoms_that_move_A": [["B", 2.7]], "B_at_the_top": {"height_A": 0.73, "neighbours_A": {"Rh": [1.86, 1.9, 1.9, 2.07]}, "next_atom_beyond_those_A": 2.79, "Voronoi_volume_A3": 9.8, "Bader_charge_e": 0.85}, "top_over_its_two_ends_eV": {"r²SCAN": [1.48, 1.48]}, "top_over_the_lowest_form_eV": {"r²SCAN": 1.66}}], "lowest_route_along_[1-10]": {"hops_in_a_repeat": 1, "repeat_A": {"[1-10]": 2.69, "[11-2]": 0.0}, "highest_hop": 1, "migration_barrier_eV": {"r²SCAN": 1.66, "PBEsol": 1.81, "RPBE": 1.59}}, "lowest_route_along_[11-2]": {"hops_in_a_repeat": 1, "repeat_A": {"[1-10]": 1.34, "[11-2]": 2.33}, "highest_hop": 1, "migration_barrier_eV": {"r²SCAN": 1.66, "PBEsol": 1.81, "RPBE": 1.59}}}], "result": {"in the perfect crystal": {"carried_in_r²SCAN_by": "B as an interstitial", "activation_energy_eV": {"r²SCAN": 2.17, "PBEsol": 2.31, "RPBE": 2.04}}, "along [1-10]": {"carried_in_r²SCAN_by": "B as an interstitial", "activation_energy_eV": {"r²SCAN": 1.66, "PBEsol": 1.81, "RPBE": 1.59}}, "along [11-2]": {"carried_in_r²SCAN_by": "B as an interstitial", "activation_energy_eV": {"r²SCAN": 1.66, "PBEsol": 1.81, "RPBE": 1.59}}, "segregation_energy_eV_negative_if_bound": {"r²SCAN": 0.01, "PBEsol": 0.0, "RPBE": 0.0}, "easiest_top_over_the_lowest_state_in_the_perfect_crystal_eV": {"r²SCAN": 1.66, "PBEsol": 1.81, "RPBE": 1.6}, "easiest_direction_less_the_perfect_crystal_eV": {"r²SCAN": -0.51, "PBEsol": -0.5, "RPBE": -0.45}, "agreement": "The methods agree on the sign. In r²SCAN, PBEsol and RPBE the activation energy is lower along the boundary. They span 0.06 eV, or 12% of the largest.", "with_the_segregation_energy_counted": {"about": "That difference plus the segregation energy is the change in the activation energy of the flux of B, while it's dilute and in equilibrium with the perfect crystal. A strongly bound one soon fills its sites, and then gains less.", "easiest_direction_less_the_perfect_crystal_eV": {"r²SCAN": -0.5, "PBEsol": -0.5, "RPBE": -0.45}, "agreement": "The methods agree on the sign. In r²SCAN, PBEsol and RPBE that flux has a lower activation energy along the boundary. They span 0.05 eV, or 10% of the largest."}, "log10_rates": {"about": "The common logarithm of (kT/h) exp(−E/kT), per second, with that activation energy as E. The prefactor is assumed, and entropies and correlation are left out, so it may be off by a few powers of ten.", "at_100_C": {"easiest direction": {"r²SCAN": -9.5, "PBEsol": -11.6, "RPBE": -8.6, "spread": 3.0}, "perfect crystal": {"r²SCAN": -16.4, "PBEsol": -18.3, "RPBE": -14.7, "spread": 3.6}}, "at_400_C": {"easiest direction": {"r²SCAN": 0.7, "PBEsol": -0.4, "RPBE": 1.2, "spread": 1.6}, "perfect crystal": {"r²SCAN": -3.1, "PBEsol": -4.1, "RPBE": -2.1, "spread": 2.0}}}}, "structures": {"of": "B as an interstitial, at the boundary, relaxed in r²SCAN", "cell_A": [[8.0623, 4.6548, 0.0], [-8.0623, 4.6548, 0.0], [0.0, 0.0, 26.3366]], "boundary_at_z_A": 13.17, "symbols": "Rh Rh Rh Rh Rh Rh Rh Rh Rh Rh Rh Rh Rh Rh Rh Rh Rh Rh Rh Rh Rh Rh Rh Rh Rh Rh Rh Rh Rh Rh Rh Rh Rh Rh Rh Rh Rh Rh Rh Rh Rh Rh Rh Rh Rh Rh Rh Rh Rh Rh Rh Rh Rh Rh Rh Rh Rh Rh Rh Rh Rh Rh Rh Rh Rh Rh Rh Rh Rh Rh Rh Rh Rh Rh Rh Rh Rh Rh Rh Rh Rh Rh Rh Rh Rh Rh Rh Rh Rh Rh Rh Rh Rh Rh Rh Rh Rh Rh Rh Rh Rh Rh Rh Rh Rh Rh Rh Rh Rh Rh Rh Rh Rh Rh Rh Rh Rh Rh Rh Rh Rh Rh Rh Rh Rh Rh Rh Rh Rh Rh Rh Rh Rh Rh Rh Rh Rh Rh Rh Rh Rh Rh Rh Rh B", "lowest_form_A": [[-3.36, 5.82, 0.0], [-2.02, 3.49, 0.0], [-0.67, 5.82, 0.0], [0.67, 8.15, 0.0], [0.67, 3.49, 0.0], [2.02, 5.82, 0.0], [3.36, 8.15, 0.0], [2.02, 1.16, 0.0], [3.36, 3.49, 0.0], [4.7, 5.82, 0.0], [6.05, 3.49, 0.0], [7.39, 5.82, 0.0], [-4.7, 5.04, 2.19], [-2.02, 6.59, 4.38], [-3.36, 5.82, 6.56], [-4.62, 4.99, 8.71], [-2.01, 6.58, 10.98], [-3.36, 5.81, 13.2], [-2.02, 6.59, 15.39], [-4.71, 5.04, 17.58], [-3.36, 5.82, 19.77], [-2.02, 6.59, 21.96], [-4.7, 5.04, 24.14], [-3.36, 2.71, 2.19], [-0.68, 4.27, 4.38], [-2.02, 3.49, 6.58], [-3.36, 2.7, 8.78], [-0.68, 4.28, 10.98], [-2.02, 3.49, 13.19], [-0.68, 4.27, 15.39], [-3.36, 2.71, 17.58], [-2.02, 3.49, 19.77], [-0.67, 4.27, 21.96], [-3.36, 2.71, 24.14], [-2.02, 5.04, 2.19], [0.67, 6.59, 4.38], [-0.68, 5.82, 6.57], [-2.01, 5.05, 8.78], [0.66, 6.58, 10.98], [-0.68, 5.82, 13.19], [0.67, 6.59, 15.39], [-2.02, 5.04, 17.58], [-0.68, 5.82, 19.77], [0.67, 6.59, 21.96], [-2.02, 5.04, 24.14], [-0.67, 7.37, 2.19], [2.01, 8.92, 4.38], [0.67, 8.13, 6.56], [-0.68, 7.35, 8.78], [2.01, 8.82, 11.06], [0.66, 8.14, 13.2], [2.01, 8.92, 15.4], [-0.68, 7.37, 17.58], [0.67, 8.14, 19.77], [2.01, 8.92, 21.96], [-0.67, 7.37, 24.14], [-0.67, 2.72, 2.19], [2.01, 4.27, 4.38], [0.66, 3.49, 6.56], [-0.7, 2.72, 8.77], [2.01, 4.29, 10.99], [0.67, 3.5, 13.2], [2.01, 4.27, 15.4], [-0.68, 2.71, 17.58], [0.67, 3.49, 19.77], [2.01, 4.27, 21.96], [-0.67, 2.71, 24.14], [0.67, 5.04, 2.19], [3.36, 6.59, 4.38], [2.01, 5.81, 6.58], [0.66, 5.05, 8.78], [3.37, 6.58, 10.98], [2.01, 5.82, 13.19], [3.36, 6.59, 15.39], [0.67, 5.04, 17.58], [2.01, 5.82, 19.77], [3.36, 6.59, 21.96], [0.67, 5.04, 24.14], [2.01, 7.37, 2.2], [4.7, 8.92, 4.38], [3.35, 8.13, 6.56], [2.01, 7.34, 8.77], [4.72, 8.91, 10.99], [3.36, 8.14, 13.2], [4.7, 8.92, 15.4], [2.01, 7.37, 17.58], [3.36, 8.14, 19.77], [4.7, 8.92, 21.96], [2.01, 7.37, 24.14], [0.67, 0.39, 2.19], [3.36, 1.94, 4.37], [2.01, 1.16, 6.55], [0.58, 0.34, 8.71], [3.44, 1.99, 11.06], [2.01, 1.16, 13.22], [3.36, 1.94, 15.4], [0.67, 0.38, 17.58], [2.01, 1.16, 19.77], [3.36, 1.94, 21.96], [0.67, 0.39, 24.14], [2.01, 2.71, 2.19], [4.7, 4.27, 4.38], [3.37, 3.49, 6.56], [2.01, 2.81, 8.71], [4.7, 4.28, 10.98], [3.35, 3.5, 13.2], [4.7, 4.27, 15.39], [2.01, 2.71, 17.58], [3.36, 3.49, 19.77], [4.7, 4.27, 21.96], [2.01, 2.71, 24.14], [3.36, 5.04, 2.19], [6.04, 6.59, 4.38], [4.7, 5.82, 6.57], [3.37, 5.05, 8.78], [6.03, 6.58, 10.98], [4.7, 5.82, 13.19], [6.04, 6.59, 15.39], [3.36, 5.04, 17.58], [4.7, 5.82, 19.77], [6.04, 6.59, 21.96], [3.36, 5.04, 24.14], [4.7, 2.72, 2.19], [7.39, 4.26, 4.38], [6.05, 3.49, 6.58], [4.72, 2.72, 8.77], [7.36, 4.25, 10.99], [6.04, 3.48, 13.19], [7.38, 4.26, 15.4], [4.7, 2.71, 17.58], [6.04, 3.49, 19.77], [7.39, 4.27, 21.96], [4.7, 2.71, 24.14], [6.05, 5.04, 2.19], [8.73, 6.59, 4.37], [7.38, 5.82, 6.56], [6.03, 5.05, 8.78], [8.64, 6.64, 11.06], [7.38, 5.81, 13.2], [8.73, 6.59, 15.4], [6.04, 5.04, 17.58], [7.39, 5.82, 19.77], [8.73, 6.59, 21.96], [6.04, 5.04, 24.14], [2.01, 1.16, 9.88]], "top_of_the_easiest_route_A": [[-3.36, 5.82, 0.0], [-2.02, 3.49, 0.0], [-0.67, 5.82, 0.0], [0.67, 8.15, 0.0], [0.67, 3.49, 0.0], [2.02, 5.82, 0.0], [3.36, 8.15, 0.0], [2.02, 1.16, 0.0], [3.36, 3.49, 0.0], [4.7, 5.82, 0.0], [6.05, 3.49, 0.0], [7.39, 5.82, 0.0], [-4.71, 5.04, 2.19], [-2.03, 6.59, 4.37], [-3.37, 5.81, 6.55], [-4.71, 4.95, 8.68], [-2.05, 6.58, 10.97], [-3.15, 5.69, 13.35], [-1.98, 6.62, 15.44], [-4.69, 5.05, 17.59], [-3.35, 5.82, 19.78], [-2.01, 6.6, 21.97], [-4.7, 5.04, 24.14], [-3.37, 2.71, 2.19], [-0.69, 4.26, 4.37], [-2.03, 3.48, 6.57], [-3.37, 2.69, 8.76], [-0.69, 4.26, 10.97], [-1.98, 3.44, 13.17], [-0.66, 4.28, 15.4], [-3.35, 2.71, 17.6], [-2.01, 3.5, 19.78], [-0.66, 4.27, 21.97], [-3.36, 2.72, 24.15], [-2.02, 5.04, 2.19], [0.66, 6.59, 4.38], [-0.69, 5.81, 6.57], [-2.04, 5.04, 8.77], [0.65, 6.59, 10.95], [-0.62, 5.84, 13.18], [0.69, 6.61, 15.4], [-2.0, 5.05, 17.6], [-0.66, 5.83, 19.78], [0.68, 6.6, 21.97], [-2.01, 5.04, 24.15], [-0.68, 7.37, 2.19], [2.0, 8.91, 4.37], [0.66, 8.14, 6.57], [-0.69, 7.36, 8.77], [2.0, 8.89, 10.95], [0.67, 8.15, 13.17], [2.03, 8.93, 15.39], [-0.65, 7.38, 17.6], [0.68, 8.15, 19.78], [2.02, 8.93, 21.97], [-0.67, 7.37, 24.15], [-0.68, 2.71, 2.19], [2.0, 4.26, 4.37], [0.64, 3.49, 6.54], [-0.7, 2.71, 8.76], [1.99, 4.26, 10.96], [0.68, 3.5, 13.18], [1.99, 4.29, 15.45], [-0.66, 2.72, 17.58], [0.68, 3.5, 19.78], [2.02, 4.27, 21.97], [-0.67, 2.72, 24.15], [0.66, 5.04, 2.19], [3.35, 6.58, 4.37], [2.0, 5.81, 6.57], [0.64, 5.04, 8.76], [3.34, 6.58, 10.97], [1.99, 5.88, 13.17], [3.37, 6.6, 15.39], [0.67, 5.06, 17.6], [2.02, 5.83, 19.78], [3.37, 6.6, 21.97], [0.68, 5.05, 24.15], [2.01, 7.36, 2.19], [4.69, 8.91, 4.37], [3.34, 8.12, 6.54], [1.99, 7.35, 8.76], [4.68, 8.91, 10.96], [3.37, 8.15, 13.18], [4.71, 8.89, 15.45], [2.03, 7.38, 17.58], [3.37, 8.15, 19.78], [4.71, 8.93, 21.97], [2.02, 7.37, 24.15], [0.67, 0.38, 2.19], [3.35, 1.93, 4.37], [2.0, 1.15, 6.55], [0.66, 0.38, 8.77], [3.28, 1.89, 10.62], [1.99, 1.15, 13.22], [3.38, 1.96, 15.42], [0.68, 0.4, 17.58], [2.03, 1.17, 19.77], [3.37, 1.94, 21.96], [0.68, 0.39, 24.15], [2.01, 2.71, 2.19], [4.69, 4.26, 4.37], [3.34, 3.49, 6.55], [1.94, 2.75, 8.68], [4.68, 4.24, 10.97], [3.35, 3.75, 13.36], [4.74, 4.29, 15.44], [2.02, 2.72, 17.59], [3.37, 3.5, 19.78], [4.71, 4.27, 21.97], [2.02, 2.72, 24.14], [3.35, 5.04, 2.19], [6.03, 6.59, 4.38], [4.69, 5.81, 6.57], [3.34, 5.02, 8.78], [6.03, 6.58, 10.95], [4.75, 5.86, 13.18], [6.07, 6.6, 15.4], [3.37, 5.06, 17.6], [4.71, 5.82, 19.78], [6.06, 6.6, 21.97], [3.36, 5.04, 24.15], [4.7, 2.71, 2.19], [7.38, 4.26, 4.37], [6.04, 3.49, 6.55], [4.71, 2.72, 8.7], [7.37, 4.26, 10.97], [6.04, 3.49, 13.19], [7.41, 4.28, 15.39], [4.72, 2.73, 17.6], [6.06, 3.5, 19.78], [7.4, 4.27, 21.97], [4.71, 2.72, 24.15], [6.04, 5.04, 2.19], [8.72, 6.59, 4.37], [7.37, 5.81, 6.57], [6.03, 5.03, 8.77], [8.7, 6.59, 10.95], [7.4, 5.82, 13.17], [8.75, 6.6, 15.39], [6.07, 5.06, 17.6], [7.4, 5.83, 19.78], [8.74, 6.6, 21.97], [6.05, 5.04, 24.15], [3.64, 2.11, 12.44]]}, "run_times": ["search for forms and paths on the learned potential PET-MAD, 11 runs (108 to 145 atoms): 2 to 482 s each on 8 vCPUs (AMD EPYC, Intel Xeon).", "search for forms and paths on the learned potential PET-MAD (145 atoms): 347 s on 16 vCPUs (Intel Xeon).", "force constants on the learned potential PET-MAD, from which DFT's optimiser starts, 5 runs (144 to 145 atoms): 45 to 120 s each on 8 vCPUs (AMD EPYC, Intel Xeon).", "r²SCAN relaxations of forms, paths and saddles in the DFT code, 4 runs (144 to 145 atoms): 24 to 37 s each on one H100.", "r²SCAN single point, with a search for lower electronic states, in the DFT code, 3 runs (144 atoms): 949 to 1,304 s each on 16 vCPUs (AMD EPYC, Intel Xeon).", "PBEsol stresses of the perfect crystal, for its lattice, in the DFT code (1 atoms): 6 s on 16 vCPUs (AMD EPYC).", "PBEsol single point, with a search for lower electronic states, in the DFT code, 3 runs (144 to 145 atoms): 25 to 27 s each on one H100.", "RPBE stresses of the perfect crystal, for its lattice, in the DFT code (1 atoms): 5 s on 16 vCPUs (AMD EPYC).", "RPBE single point, with a search for lower electronic states, in the DFT code, 3 runs (144 to 145 atoms): 30 to 38 s each on one H100.", "r²SCAN relaxations of forms, paths and saddles in the DFT code (145 atoms): 163 s on 16 vCPUs (AMD EPYC).", "r²SCAN single point, with a search for lower electronic states, in the DFT code, 6 runs (108 to 145 atoms): 33 to 64 s each on one H100.", "r²SCAN single point, with a search for lower electronic states, in the DFT code, 2 runs (108 to 144 atoms): 39 to 54 s each on one H200.", "PBEsol single point, with a search for lower electronic states, in the DFT code (144 atoms): 29 s on one H200.", "RPBE single point, with a search for lower electronic states, in the DFT code (144 atoms): 31 s on one H200.", "r²SCAN relaxations of forms, paths and saddles in the DFT code, 5 runs (108 to 109 atoms): 263 to 1,301 s each on 8 vCPUs (AMD EPYC, Intel Xeon).", "PBEsol single point, with a search for lower electronic states, in the DFT code, 4 runs (108 to 109 atoms): 139 to 710 s each on 8 vCPUs (AMD EPYC, Intel Xeon).", "RPBE single point, with a search for lower electronic states, in the DFT code, 4 runs (108 to 109 atoms): 259 to 417 s each on 8 vCPUs (AMD EPYC, Intel Xeon)."]}